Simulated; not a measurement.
{"property": "nucleation of a metal on a surface: a small cluster, flat against heaped", "metal": "Al", "atoms": 3, "substrate": "β-Si₃N₄(10-10) with 4.5 NH₂ and 4.5 NH per nm²", "series": ["Al clusters on β-Si₃N₄(10-10) with 4.5 NH₂ and 4.5 NH per nm², by the number of atoms", "Clusters of 3 atoms on β-Si₃N₄(10-10) with 4.5 NH₂ and 4.5 NH per nm², by the metal", "Clusters of 3 Al atoms, by the substrate"], "slab": "The slab was cut from the bulk crystal, with six planes of Si. Its lowest layers are held at the bulk's places, and their cut bonds are capped with H. Its top was annealed with the learned potential PET-MAD-S 1.6, and r²SCAN+rVV10 then chose among several forms. Its cell has 120 atoms.", "method": "Plane-wave PAW DFT, with a dipole correction, a 2×2 k-mesh and 0.03 eV of Gaussian smearing, from which the energies are extrapolated to none. r²SCAN+rVV10 (cutoff 510 eV) chose the structures. PBEsol (510 eV) and rev-vdW-DF2 (510 eV) relaxed those again wherever they give a value, with no wider search. All are on r²SCAN+rVV10's lattice. In the DFT code each final energy had a search for lower electronic states with collinear spins, which doesn't try every magnetic order. There is no spin–orbit, zero-point or thermal term, and no vibrations were calculated. The free atom is in each method's lowest state, which needn't be the real atom's.", "search": "The learned potentials PET-MAD-S v1.6.0 and PET-OMat-S v1.0.0 (with D3) and a third one relaxed 390 random, grown and altered starts, and any that split or came within 4.3 Å of its periodic image was dropped. r²SCAN+rVV10 at 450 eV on a 1×1 k-mesh shifted off Γ began to relax 18 of their low structures, and went on with 5, of which 3 had the full settings. A potential also chose some of the relaxations' steps, but every structure here ends on DFT's own forces (at most 0.06 eV/Å, or 0.08 in the other relaxed methods).", "definitions": "A cluster is heaped if an atom sits on top of others, or stands over 1.2 Å above one and clearly further from the slab, so an upright one counts. Any other is called flat, and can be tilted, puckered or even three-dimensional. Either may be a saddle. One under which a bond of the slab has parted counts apart, as reacted. Reactions, alloying and defects weren't searched for. But for their difference, the energies are of the lower of flat and heaped, and a positive binding is a gain.", "known_errors": "This method missed our own marks against measurements. In r²SCAN+rVV10, dimers' binding on metals had a median error of 47% (0.09 eV; always guessing the measured median gives 34%), too strong in 6 of 14, with the right sign in 10 of 11 changes over 0.1 eV. Lone atoms' binding, nearly all on metals, had a median error of 26% (0.53 eV; always guessing the measured median gives 15%), too strong in 21 of 26, with the right sign in 48 of 62 changes over 0.1 eV. Whether the flat cluster of six is the lower gave the observed wetting in 50 of 59 pairs, and wrongly said 'wets' in 9 and 'does not wet' in 0, while guessing that metals alone are wetted gets 50. No nitride, silica or passivated face was among these. A search of twice the effort from another seed, on 25 random pairs of this sort, ended over 0.1 eV lower for 8 of 129 structures and as much higher for 1 (by at most 1.2 eV, or 11% of that one's binding against free atoms). It found 6 forms that the first hadn't, and missed 3. With a denser mesh (and a metal one layer thicker) or a wider sheet, the binding per atom of 12 clusters of four against free atoms moved by at most 0.09 eV (2%). Heaped less flat moved by at most 0.11 eV (10% of its mean size), but for one case whose new search missed the lowest heap, by 2.0 eV.", "doubts": ["Some of these results are doubtful; see the notes after them."], "note": "Its flat form's atoms differ in height by 0.9 Å, so that form isn't a level layer. Its heaped form reaches 1.4 Å deeper than the flat one, into the surface or a hollow of it, and so isn't a mound on top.", "energies_eV": {"heaped less flat, for the whole cluster (positive if flat is lower)": {"r²SCAN+rVV10": 0.17, "PBEsol": 0.09, "rev-vdW-DF2": 0.14}, "binding per atom, against lone adatoms": {"r²SCAN+rVV10": 0.97, "PBEsol": 0.98, "rev-vdW-DF2": 0.85}, "binding of the last atom, against a lone adatom": {"r²SCAN+rVV10": 1.82, "PBEsol": 1.9, "rev-vdW-DF2": 1.69}, "energy per atom over the bulk metal": {"r²SCAN+rVV10": 1.48, "PBEsol": 1.55, "rev-vdW-DF2": 1.3}, "binding per atom, against free atoms": {"r²SCAN+rVV10": 2.26, "PBEsol": 2.26, "rev-vdW-DF2": 2.05}}, "agreement_on_the_sign": {"heaped less flat, for the whole cluster (positive if flat is lower)": "all 3 methods agree", "binding per atom, against lone adatoms": "all 3 methods agree"}, "structures_in_r²SCAN+rVV10": {"surface_cell_ang": [[11.56, 0.0], [-1.57, 11.45]], "flat": {"shape": "planar", "raised_atoms": 0, "distances_between_neighbours_ang": [2.47, 2.56, 2.58], "each_atom's_nearest_in_the_slab_ang": ["N 2.03, N 2.03", "H 3.09, H 3.15, H 3.48, H 3.54", "H 3.04, H 3.28, H 3.42"], "heights_over_the_clean_slab's_highest_atom_but_H_ang": [0.67, 1.5, 1.55], "largest_move_of_a_slab_atom_but_H_ang": 0.25, "atoms'_Hirshfeld_moments_muB": [0.0, 0.4, 0.4], "moment_of_the_cell_muB": 1.0, "highest_filled_and_lowest_empty_level_on_the_mesh_from_the_vacuum_eV": [-3.67, -2.62], "binding_within_the_cluster_lifted_off_and_frozen_eV": 4.18, "binding_of_that_frozen_cluster_to_the_slab_eV": 2.59, "distance_to_its_periodic_image_ang": 9.2, "atoms_from_its_middle_ang": ["Al 0.83 1.12 -0.57", "Al 0.56 -1.32 0.26", "Al -1.39 0.20 0.31"], "nearest_slab_atoms_ang": ["N 2.74 1.29 -1.23", "N 0.64 3.03 -1.23", "H 1.30 3.63 -0.75", "H 3.29 0.47 -0.94", "H -0.29 3.41 -0.96", "H 3.21 2.09 -0.80", "H -0.83 -0.78 -2.51", "H 1.16 -2.53 -2.52", "Si 2.93 1.40 -3.02", "H -2.81 0.93 -2.55", "Si 0.74 3.30 -3.01", "N 1.88 0.22 -3.67"]}, "heaped": {"shape": "planar", "raised_atoms": 2, "distances_between_neighbours_ang": [2.47, 2.55, 2.55], "each_atom's_nearest_in_the_slab_ang": ["H 3.25", "N 2.04, N 2.04", "H 3.21"], "heights_over_the_clean_slab's_highest_atom_but_H_ang": [1.54, -0.72, 1.48], "largest_move_of_a_slab_atom_but_H_ang": 0.31, "atoms'_Hirshfeld_moments_muB": [0.4, 0.0, 0.4], "moment_of_the_cell_muB": 1.0, "highest_filled_and_lowest_empty_level_on_the_mesh_from_the_vacuum_eV": [-3.72, -2.61], "binding_within_the_cluster_lifted_off_and_frozen_eV": 4.19, "binding_of_that_frozen_cluster_to_the_slab_eV": 2.42, "distance_to_its_periodic_image_ang": 9.8, "atoms_from_its_middle_ang": ["Al -0.92 0.79 0.77", "Al -0.03 0.02 -1.49", "Al 0.96 -0.82 0.71"], "nearest_slab_atoms_ang": ["N -1.06 0.98 -2.96", "N 1.05 -0.87 -2.97", "H 1.65 -1.48 -2.41", "H -1.76 1.49 -2.40", "H 1.82 2.05 -0.44", "N 1.57 1.89 -3.22", "Si 2.15 0.34 -3.69", "Si -0.04 2.27 -3.68", "H -1.76 -2.41 -0.24", "Si -2.04 -0.08 -4.03", "Si 0.15 -2.00 -4.03", "H -3.71 -0.63 -0.26", "H 3.81 0.62 -0.39"]}}, "lone_adatom": {"binding_against_the_free_atom_eV": {"r²SCAN+rVV10": 1.29, "PBEsol": 1.28, "rev-vdW-DF2": 1.2}, "in_r²SCAN+rVV10": {"each_atom's_nearest_in_the_slab_ang": ["N 2.17, N 2.18"], "heights_over_the_clean_slab's_highest_atom_but_H_ang": [0.94], "largest_move_of_a_slab_atom_but_H_ang": 0.24, "bader_charge_e": 0.23, "atoms'_Hirshfeld_moments_muB": [0.6], "moment_of_the_cell_muB": 1.0, "highest_filled_and_lowest_empty_level_on_the_mesh_from_the_vacuum_eV": [-2.32, -1.63]}}, "free_atom's_unpaired_electrons": {"r²SCAN+rVV10": 1.0, "PBEsol": 1.0, "rev-vdW-DF2": 1.0, "HSE06+D3(BJ)": 1.0}, "bulk_metal_cohesive_energy_eV": {"r²SCAN+rVV10": 3.74, "PBEsol": 3.81, "rev-vdW-DF2": 3.35}, "clean_slab_in_r²SCAN+rVV10": {"band_edges_from_the_vacuum_on_a_2x2_mesh_through_Gamma_eV": [-4.8, -0.71]}, "other_runs": "Those of the lone adatom, the clean slab and the other references are in this pair's record of two atoms, and each smaller cluster's in its own.", "notes_on_the_results": {"doubts": ["Under the lone adatom, a slab atom over 4.5 Å away moved by 1.1 Å, so its energy may include a change of the surface itself.", "Under the heaped cluster of 2, a slab atom over 4.5 Å away moved by 1.0 Å, so its energy may include a change of the surface itself.", "An atom of the heaped cluster of 2 lies 0.7 Å below the slab's highest atom but H, and so in the surface or a hollow of it.", "An atom of the heaped cluster lies 0.7 Å below the slab's highest atom but H, and so in the surface or a hollow of it."]}, "run_times": ["relaxations with a learned potential, and not DFT, 4 runs (123 atoms): 1 to 28 s each on one shared H100.", "search for a cluster's structures on the learned potential PET-MAD-S v1.6.0 (123 atoms): 1,071 s on 8 vCPUs (AMD EPYC).", "search for a cluster's structures on the learned potential PET-OMat-S v1.0.0 (123 atoms): 1,289 s on 8 vCPUs (AMD EPYC).", "r²SCAN+rVV10 points of a first look at a cluster, in the DFT code, 6 runs (123 atoms): 11 to 12 s each on one H100.", "r²SCAN+rVV10 points of a first look at a cluster (first steps chosen on PET-MAD-S v1.6.0, corrected to them), in the DFT code, 5 runs (123 atoms): 21 to 23 s each on one H100.", "r²SCAN+rVV10 points of a first look at a cluster (first steps chosen on PET-OMat-S v1.0.0, corrected to them), in the DFT code, 7 runs (123 atoms): 19 to 25 s each on one H100.", "r²SCAN+rVV10 points that relax a cluster, in the DFT code, 3 runs (123 atoms): 9 to 14 s each on one H100.", "r²SCAN+rVV10 points that relax a cluster (first steps chosen on PET-MAD-S v1.6.0, corrected to them), in the DFT code (123 atoms): 17 s on one H100.", "r²SCAN+rVV10 points that relax a cluster (first steps chosen on PET-OMat-S v1.0.0, corrected to them), in the DFT code (123 atoms): 30 s on one H100.", "r²SCAN+rVV10 points that relax a cluster, with the search for lower states, in the DFT code, 2 runs (123 atoms): 22 to 27 s each on one H100.", "r²SCAN+rVV10 points that relax a cluster, with the search for lower states (first steps chosen on PET-MAD-S v1.6.0, corrected to them), in the DFT code (123 atoms): 31 s on one H100.", "PBEsol points that relax a cluster, with the search for lower states, in the DFT code, 2 runs (123 atoms): 27 to 31 s each on one H100.", "rev-vdW-DF2 points that relax a cluster, with the search for lower states, in the DFT code, 2 runs (123 atoms): 25 s each on one H100.", "r²SCAN+rVV10 single points of a cluster lifted off its slab, with the search for lower states, in the DFT code, 2 runs (3 atoms): 12 to 17 s each on one H100."]}